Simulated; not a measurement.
{"series": "On HfF₄(100), one Hf atom takes 1 of a neutral base", "what_changes": "the ligand", "about": "These values are gathered from the members' own records, and the series may have further members that aren't given here. A pair of members is compared in the methods that have both. The methods disagree on it if two put it in opposite orders, each by more than any stated margin, and it's otherwise too close to tell if one is within that margin. Signs are counted likewise. A percentage is null where the mean size is within the margin. Agreement between methods doesn't show that they're right.", "quantities": [{"quantity": "the energy to take up the last ligand, in eV", "methods_and_checks": ["A model of a step in thermal atomic layer etching. Materials and reagents are varied systematically, so this pair needn't be a known or workable etch. Each value is the energy of its equation's right side less the left, so a large positive one is a very unfavourable step. What isn't in square brackets is a gas. Each gas is the one written molecule, though some would condense or form dimers, as those of Al and Ga do strongly. Plane-wave PAW DFT, with no zero-point terms. Learned potentials proposed the structures, r²SCAN+rVV10 converged them, and any other method is a single point on those. RPBE has no dispersion term, so can put a state that dispersion binds, as it does a large adsorbed molecule, far too high. This sort of step hasn't been checked against measurements on surfaces. With two or more ligands on the atom, one search alone can miss a far lower form. "], "members": [{"member": "CH₃CN", "note": "[surface] + CH₃CN → [Hf with 1 CH₃CN].", "r²SCAN+rVV10": -1.72, "HSE06-D3(BJ)": -1.62, "rev-vdW-DF2": -1.49, "RPBE": -0.69, "ωB97M-V": -1.72}, {"member": "CO", "note": "[surface] + CO → [Hf with 1 CO].", "r²SCAN+rVV10": -0.56, "HSE06-D3(BJ)": -0.46, "rev-vdW-DF2": -0.4, "RPBE": 0.09, "ωB97M-V": -0.49}, {"member": "DME", "note": "[surface] + DME → [Hf with 1 DME]. DME is 1,2-dimethoxyethane.", "r²SCAN+rVV10": -2.08, "HSE06-D3(BJ)": -1.63, "rev-vdW-DF2": -1.56, "RPBE": 0.48, "ωB97M-V": -2.21}, {"member": "NH₃", "note": "[surface] + NH₃ → [Hf with 1 NH₃].", "r²SCAN+rVV10": -1.73, "HSE06-D3(BJ)": -1.64, "rev-vdW-DF2": -1.52, "RPBE": -0.9, "ωB97M-V": -1.73}, {"member": "N₂H₄", "note": "[surface] + N₂H₄ → [Hf with 1 N₂H₄].", "r²SCAN+rVV10": -2.09, "HSE06-D3(BJ)": -1.82, "rev-vdW-DF2": -1.77, "RPBE": -0.68, "ωB97M-V": -2.06}, {"member": "PEt₃", "note": "[surface] + PEt₃ → [Hf with 1 PEt₃]. PEt₃ is triethylphosphine.", "r²SCAN+rVV10": -2.05, "HSE06-D3(BJ)": -2.02, "rev-vdW-DF2": -1.72, "RPBE": -0.46, "ωB97M-V": -2.0}, {"member": "PMe₃", "note": "[surface] + PMe₃ → [Hf with 1 PMe₃]. PMe₃ is trimethylphosphine.", "r²SCAN+rVV10": -1.8, "HSE06-D3(BJ)": -1.81, "rev-vdW-DF2": -1.54, "RPBE": -0.67, "ωB97M-V": -1.73}, {"member": "THF", "note": "[surface] + THF → [Hf with 1 THF]. THF is tetrahydrofuran.", "r²SCAN+rVV10": -1.79, "HSE06-D3(BJ)": -1.6, "rev-vdW-DF2": -1.48, "RPBE": -0.34, "ωB97M-V": -1.8}, {"member": "TMEDA", "note": "[surface] + TMEDA → [Hf with 1 TMEDA]. TMEDA is tetramethylethylenediamine.", "r²SCAN+rVV10": -2.23, "HSE06-D3(BJ)": -1.9, "rev-vdW-DF2": -1.72, "RPBE": 0.37, "ωB97M-V": -2.32}, {"member": "en", "note": "[surface] + en → [Hf with 1 en]. en is ethylenediamine.", "r²SCAN+rVV10": -2.99, "HSE06-D3(BJ)": -2.79, "rev-vdW-DF2": -2.61, "RPBE": -1.26, "ωB97M-V": -2.98}, {"member": "py", "note": "[surface] + pyridine → [Hf with 1 py]. py is pyridine.", "r²SCAN+rVV10": -1.93, "HSE06-D3(BJ)": -1.81, "rev-vdW-DF2": -1.66, "RPBE": -0.56, "ωB97M-V": -1.93}], "agreement": {"margin": 0.03, "all methods but RPBE": {"on_each_member's_sign": {"agree": 11, "disagree": 0}, "on_each_pair's_order": {"agree": 36, "disagree": 9, "too_close_to_tell": 10}}, "all methods": {"on_each_member's_sign": {"agree": 8, "disagree": 3}, "on_each_pair's_order": {"agree": 21, "disagree": 29, "too_close_to_tell": 5}}, "HSE06-D3(BJ) against r²SCAN+rVV10": {"on_each_member's_sign": {"agree": 11, "disagree": 0}, "on_each_pair's_order": {"agree": 39, "disagree": 5, "too_close_to_tell": 11}, "mean_difference": 0.17, "mean_absolute_difference_as_percent_of_the_mean_size": 9.0, "mean_absolute_difference_in_changes_between_members_as_percent_of_their_mean_size": 26.9}, "rev-vdW-DF2 against r²SCAN+rVV10": {"on_each_member's_sign": {"agree": 11, "disagree": 0}, "on_each_pair's_order": {"agree": 44, "disagree": 3, "too_close_to_tell": 8}, "mean_difference": 0.318, "mean_absolute_difference_as_percent_of_the_mean_size": 16.7, "mean_absolute_difference_in_changes_between_members_as_percent_of_their_mean_size": 22.6}, "ωB97M-V against r²SCAN+rVV10": {"on_each_member's_sign": {"agree": 11, "disagree": 0}, "on_each_pair's_order": {"agree": 49, "disagree": 0, "too_close_to_tell": 6}, "mean_difference": 0.0, "mean_absolute_difference_as_percent_of_the_mean_size": 2.2, "mean_absolute_difference_in_changes_between_members_as_percent_of_their_mean_size": 11.7}, "RPBE against r²SCAN+rVV10": {"on_each_member's_sign": {"agree": 8, "disagree": 3}, "on_each_pair's_order": {"agree": 23, "disagree": 25, "too_close_to_tell": 7}, "mean_difference": 1.49, "mean_absolute_difference_as_percent_of_the_mean_size": 78.0, "mean_absolute_difference_in_changes_between_members_as_percent_of_their_mean_size": 122.8}}}, {"quantity": "the energy for the atom to leave with its ligands, in eV", "methods_and_checks": ["A model of a step in thermal atomic layer etching. Materials and reagents are varied systematically, so this pair needn't be a known or workable etch. Each value is the energy of its equation's right side less the left, so a large positive one is a very unfavourable step. What isn't in square brackets is a gas. Each gas is the one written molecule, though some would condense or form dimers, as those of Al and Ga do strongly. Plane-wave PAW DFT, with no zero-point terms. Learned potentials proposed the structures, r²SCAN+rVV10 converged them, and any other method is a single point on those. RPBE has no dispersion term, so can put a state that dispersion binds, as it does a large adsorbed molecule, far too high. This sort of step hasn't been checked against measurements on surfaces. With two or more ligands on the atom, one search alone can miss a far lower form. "], "members": [{"member": "CH₃CN", "note": "[Hf with 1 CH₃CN] → [vacancy] + HfF₄(CH₃CN).", "r²SCAN+rVV10": 4.51, "HSE06-D3(BJ)": 4.06, "rev-vdW-DF2": 3.44, "RPBE": 1.0, "ωB97M-V": 4.57}, {"member": "CO", "note": "[Hf with 1 CO] → [vacancy] + HfF₄(CO).", "r²SCAN+rVV10": 3.84, "HSE06-D3(BJ)": 3.38, "rev-vdW-DF2": 2.81, "RPBE": 0.6, "ωB97M-V": 3.86}, {"member": "DME", "note": "[Hf with 1 DME] → [vacancy] + HfF₄(DME).", "r²SCAN+rVV10": 4.21, "HSE06-D3(BJ)": 3.61, "rev-vdW-DF2": 3.02, "RPBE": -0.16, "ωB97M-V": 4.37}, {"member": "NH₃", "note": "[Hf with 1 NH₃] → [vacancy] + HfF₄(NH₃).", "r²SCAN+rVV10": 4.25, "HSE06-D3(BJ)": 3.81, "rev-vdW-DF2": 3.22, "RPBE": 0.96, "ωB97M-V": 4.3}, {"member": "N₂H₄", "note": "[Hf with 1 N₂H₄] → [vacancy] + HfF₄(N₂H₄).", "r²SCAN+rVV10": 4.57, "HSE06-D3(BJ)": 4.02, "rev-vdW-DF2": 3.46, "RPBE": 0.81, "ωB97M-V": 4.63}, {"member": "PEt₃", "note": "[Hf with 1 PEt₃] → [vacancy] + HfF₄(PEt₃).", "r²SCAN+rVV10": 4.63, "HSE06-D3(BJ)": 4.21, "rev-vdW-DF2": 3.5, "RPBE": 0.7, "ωB97M-V": 4.68}, {"member": "PMe₃", "note": "[Hf with 1 PMe₃] → [vacancy] + HfF₄(PMe₃).", "r²SCAN+rVV10": 4.45, "HSE06-D3(BJ)": 4.07, "rev-vdW-DF2": 3.38, "RPBE": 0.9, "ωB97M-V": 4.49}, {"member": "THF", "note": "[Hf with 1 THF] → [vacancy] + HfF₄(THF).", "r²SCAN+rVV10": 4.33, "HSE06-D3(BJ)": 3.85, "rev-vdW-DF2": 3.24, "RPBE": 0.63, "ωB97M-V": 4.4}, {"member": "TMEDA", "note": "[Hf with 1 TMEDA] → [vacancy] + HfF₄(TMEDA).", "r²SCAN+rVV10": 3.72, "HSE06-D3(BJ)": 3.2, "rev-vdW-DF2": 2.56, "RPBE": -0.55, "ωB97M-V": 3.81}, {"member": "en", "note": "[Hf with 1 en] → [vacancy] + HfF₄(en).", "r²SCAN+rVV10": 4.61, "HSE06-D3(BJ)": 4.15, "rev-vdW-DF2": 3.51, "RPBE": 0.86, "ωB97M-V": 4.64}, {"member": "py", "note": "[Hf with 1 py] → [vacancy] + HfF₄(py).", "r²SCAN+rVV10": 4.37, "HSE06-D3(BJ)": 3.92, "rev-vdW-DF2": 3.29, "RPBE": 0.67, "ωB97M-V": 4.43}], "agreement": {"margin": 0.03, "all methods but RPBE": {"on_each_member's_sign": {"agree": 11, "disagree": 0}, "on_each_pair's_order": {"agree": 46, "disagree": 3, "too_close_to_tell": 6}}, "all methods": {"on_each_member's_sign": {"agree": 9, "disagree": 2}, "on_each_pair's_order": {"agree": 33, "disagree": 16, "too_close_to_tell": 6}}, "HSE06-D3(BJ) against r²SCAN+rVV10": {"on_each_member's_sign": {"agree": 11, "disagree": 0}, "on_each_pair's_order": {"agree": 51, "disagree": 2, "too_close_to_tell": 2}, "mean_difference": -0.474, "mean_absolute_difference_as_percent_of_the_mean_size": 11.0, "mean_absolute_difference_in_changes_between_members_as_percent_of_their_mean_size": 20.6}, "rev-vdW-DF2 against r²SCAN+rVV10": {"on_each_member's_sign": {"agree": 11, "disagree": 0}, "on_each_pair's_order": {"agree": 52, "disagree": 0, "too_close_to_tell": 3}, "mean_difference": -1.1, "mean_absolute_difference_as_percent_of_the_mean_size": 25.4, "mean_absolute_difference_in_changes_between_members_as_percent_of_their_mean_size": 17.1}, "ωB97M-V against r²SCAN+rVV10": {"on_each_member's_sign": {"agree": 11, "disagree": 0}, "on_each_pair's_order": {"agree": 50, "disagree": 1, "too_close_to_tell": 4}, "mean_difference": 0.0627, "mean_absolute_difference_as_percent_of_the_mean_size": 1.5, "mean_absolute_difference_in_changes_between_members_as_percent_of_their_mean_size": 11.3}, "RPBE against r²SCAN+rVV10": {"on_each_member's_sign": {"agree": 9, "disagree": 2}, "on_each_pair's_order": {"agree": 38, "disagree": 14, "too_close_to_tell": 3}, "mean_difference": -3.73, "mean_absolute_difference_as_percent_of_the_mean_size": 86.5, "mean_absolute_difference_in_changes_between_members_as_percent_of_their_mean_size": 120.9}}}, {"quantity": "the energy of the whole removal from this site, in eV", "methods_and_checks": ["A model of a step in thermal atomic layer etching. Materials and reagents are varied systematically, so this pair needn't be a known or workable etch. Each value is the energy of its equation's right side less the left, so a large positive one is a very unfavourable step. What isn't in square brackets is a gas. Each gas is the one written molecule, though some would condense or form dimers, as those of Al and Ga do strongly. Plane-wave PAW DFT, with no zero-point terms. Learned potentials proposed the structures, r²SCAN+rVV10 converged them, and any other method is a single point on those. RPBE has no dispersion term, so can put a state that dispersion binds, as it does a large adsorbed molecule, far too high. This sort of step hasn't been checked against measurements on surfaces. With two or more ligands on the atom, one search alone can miss a far lower form. "], "members": [{"member": "CH₃CN", "note": "[surface] + CH₃CN → [vacancy] + HfF₄(CH₃CN).", "r²SCAN+rVV10": 2.79, "HSE06-D3(BJ)": 2.44, "rev-vdW-DF2": 1.95, "RPBE": 0.31, "ωB97M-V": 2.85}, {"member": "CO", "note": "[surface] + CO → [vacancy] + HfF₄(CO).", "r²SCAN+rVV10": 3.28, "HSE06-D3(BJ)": 2.92, "rev-vdW-DF2": 2.41, "RPBE": 0.69, "ωB97M-V": 3.37}, {"member": "DME", "note": "[surface] + DME → [vacancy] + HfF₄(DME).", "r²SCAN+rVV10": 2.13, "HSE06-D3(BJ)": 1.98, "rev-vdW-DF2": 1.46, "RPBE": 0.32, "ωB97M-V": 2.16}, {"member": "NH₃", "note": "[surface] + NH₃ → [vacancy] + HfF₄(NH₃).", "r²SCAN+rVV10": 2.52, "HSE06-D3(BJ)": 2.17, "rev-vdW-DF2": 1.7, "RPBE": 0.07, "ωB97M-V": 2.57}, {"member": "N₂H₄", "note": "[surface] + N₂H₄ → [vacancy] + HfF₄(N₂H₄).", "r²SCAN+rVV10": 2.48, "HSE06-D3(BJ)": 2.19, "rev-vdW-DF2": 1.69, "RPBE": 0.13, "ωB97M-V": 2.57}, {"member": "PEt₃", "note": "[surface] + PEt₃ → [vacancy] + HfF₄(PEt₃).", "r²SCAN+rVV10": 2.58, "HSE06-D3(BJ)": 2.18, "rev-vdW-DF2": 1.78, "RPBE": 0.24, "ωB97M-V": 2.67}, {"member": "PMe₃", "note": "[surface] + PMe₃ → [vacancy] + HfF₄(PMe₃).", "r²SCAN+rVV10": 2.65, "HSE06-D3(BJ)": 2.25, "rev-vdW-DF2": 1.84, "RPBE": 0.23, "ωB97M-V": 2.75}, {"member": "THF", "note": "[surface] + THF → [vacancy] + HfF₄(THF).", "r²SCAN+rVV10": 2.54, "HSE06-D3(BJ)": 2.26, "rev-vdW-DF2": 1.76, "RPBE": 0.29, "ωB97M-V": 2.59}, {"member": "TMEDA", "note": "[surface] + TMEDA → [vacancy] + HfF₄(TMEDA).", "r²SCAN+rVV10": 1.49, "HSE06-D3(BJ)": 1.3, "rev-vdW-DF2": 0.84, "RPBE": -0.19, "ωB97M-V": 1.49}, {"member": "en", "note": "[surface] + en → [vacancy] + HfF₄(en).", "r²SCAN+rVV10": 1.62, "HSE06-D3(BJ)": 1.35, "rev-vdW-DF2": 0.91, "RPBE": -0.39, "ωB97M-V": 1.65}, {"member": "py", "note": "[surface] + pyridine → [vacancy] + HfF₄(py).", "r²SCAN+rVV10": 2.45, "HSE06-D3(BJ)": 2.11, "rev-vdW-DF2": 1.63, "RPBE": 0.11, "ωB97M-V": 2.5}], "agreement": {"margin": 0.03, "all methods but RPBE": {"on_each_member's_sign": {"agree": 11, "disagree": 0}, "on_each_pair's_order": {"agree": 47, "disagree": 1, "too_close_to_tell": 7}}, "all methods": {"on_each_member's_sign": {"agree": 9, "disagree": 2}, "on_each_pair's_order": {"agree": 36, "disagree": 10, "too_close_to_tell": 9}}, "HSE06-D3(BJ) against r²SCAN+rVV10": {"on_each_member's_sign": {"agree": 11, "disagree": 0}, "on_each_pair's_order": {"agree": 48, "disagree": 1, "too_close_to_tell": 6}, "mean_difference": -0.307, "mean_absolute_difference_as_percent_of_the_mean_size": 12.7, "mean_absolute_difference_in_changes_between_members_as_percent_of_their_mean_size": 16.5}, "rev-vdW-DF2 against r²SCAN+rVV10": {"on_each_member's_sign": {"agree": 11, "disagree": 0}, "on_each_pair's_order": {"agree": 51, "disagree": 0, "too_close_to_tell": 4}, "mean_difference": -0.778, "mean_absolute_difference_as_percent_of_the_mean_size": 32.3, "mean_absolute_difference_in_changes_between_members_as_percent_of_their_mean_size": 14.2}, "ωB97M-V against r²SCAN+rVV10": {"on_each_member's_sign": {"agree": 11, "disagree": 0}, "on_each_pair's_order": {"agree": 51, "disagree": 0, "too_close_to_tell": 4}, "mean_difference": 0.0582, "mean_absolute_difference_as_percent_of_the_mean_size": 2.4, "mean_absolute_difference_in_changes_between_members_as_percent_of_their_mean_size": 6.5}, "RPBE against r²SCAN+rVV10": {"on_each_member's_sign": {"agree": 9, "disagree": 2}, "on_each_pair's_order": {"agree": 39, "disagree": 10, "too_close_to_tell": 6}, "mean_difference": -2.25, "mean_absolute_difference_as_percent_of_the_mean_size": 93.2, "mean_absolute_difference_in_changes_between_members_as_percent_of_their_mean_size": 57.4}}}, {"quantity": "the energy of the whole removal from the bulk crystal, in eV", "methods_and_checks": ["A model of a step in thermal atomic layer etching. Materials and reagents are varied systematically, so this pair needn't be a known or workable etch. Each value is the energy of its equation's right side less the left, so a large positive one is a very unfavourable step. What isn't in square brackets is a gas. Each gas is the one written molecule, though some would condense or form dimers, as those of Al and Ga do strongly. Plane-wave PAW DFT, with no zero-point terms. Learned potentials proposed the structures, r²SCAN+rVV10 converged them, and any other method is a single point on those. RPBE has no dispersion term, so can put a state that dispersion binds, as it does a large adsorbed molecule, far too high. This sort of step hasn't been checked against measurements on surfaces. With two or more ligands on the atom, one search alone can miss a far lower form. "], "members": [{"member": "CH₃CN", "note": "[Hf's share of the crystal] + CH₃CN → HfF₄(CH₃CN).", "r²SCAN+rVV10": 1.87, "HSE06-D3(BJ)": 1.59, "rev-vdW-DF2": 1.23, "RPBE": -0.01, "ωB97M-V": 1.94}, {"member": "CO", "note": "[Hf's share of the crystal] + CO → HfF₄(CO).", "r²SCAN+rVV10": 2.36, "HSE06-D3(BJ)": 2.07, "rev-vdW-DF2": 1.69, "RPBE": 0.37, "ωB97M-V": 2.46}, {"member": "DME", "note": "[Hf's share of the crystal] + DME → HfF₄(DME).", "r²SCAN+rVV10": 1.21, "HSE06-D3(BJ)": 1.13, "rev-vdW-DF2": 0.75, "RPBE": 0.0, "ωB97M-V": 1.25}, {"member": "NH₃", "note": "[Hf's share of the crystal] + NH₃ → HfF₄(NH₃).", "r²SCAN+rVV10": 1.6, "HSE06-D3(BJ)": 1.32, "rev-vdW-DF2": 0.99, "RPBE": -0.25, "ωB97M-V": 1.66}, {"member": "N₂H₄", "note": "[Hf's share of the crystal] + N₂H₄ → HfF₄(N₂H₄).", "r²SCAN+rVV10": 1.56, "HSE06-D3(BJ)": 1.35, "rev-vdW-DF2": 0.98, "RPBE": -0.19, "ωB97M-V": 1.66}, {"member": "PEt₃", "note": "[Hf's share of the crystal] + PEt₃ → HfF₄(PEt₃).", "r²SCAN+rVV10": 1.66, "HSE06-D3(BJ)": 1.34, "rev-vdW-DF2": 1.07, "RPBE": -0.08, "ωB97M-V": 1.76}, {"member": "PMe₃", "note": "[Hf's share of the crystal] + PMe₃ → HfF₄(PMe₃).", "r²SCAN+rVV10": 1.73, "HSE06-D3(BJ)": 1.41, "rev-vdW-DF2": 1.13, "RPBE": -0.09, "ωB97M-V": 1.84}, {"member": "THF", "note": "[Hf's share of the crystal] + THF → HfF₄(THF).", "r²SCAN+rVV10": 1.62, "HSE06-D3(BJ)": 1.41, "rev-vdW-DF2": 1.05, "RPBE": -0.03, "ωB97M-V": 1.68}, {"member": "TMEDA", "note": "[Hf's share of the crystal] + TMEDA → HfF₄(TMEDA).", "r²SCAN+rVV10": 0.56, "HSE06-D3(BJ)": 0.46, "rev-vdW-DF2": 0.13, "RPBE": -0.51, "ωB97M-V": 0.58}, {"member": "en", "note": "[Hf's share of the crystal] + en → HfF₄(en).", "r²SCAN+rVV10": 0.7, "HSE06-D3(BJ)": 0.51, "rev-vdW-DF2": 0.19, "RPBE": -0.71, "ωB97M-V": 0.74}, {"member": "py", "note": "[Hf's share of the crystal] + pyridine → HfF₄(py).", "r²SCAN+rVV10": 1.53, "HSE06-D3(BJ)": 1.26, "rev-vdW-DF2": 0.92, "RPBE": -0.21, "ωB97M-V": 1.58}], "agreement": {"margin": 0.03, "all methods but RPBE": {"on_each_member's_sign": {"agree": 11, "disagree": 0}, "on_each_pair's_order": {"agree": 47, "disagree": 1, "too_close_to_tell": 7}}, "all methods": {"on_each_member's_sign": {"agree": 1, "disagree": 7, "too_close_to_tell": 3}, "on_each_pair's_order": {"agree": 36, "disagree": 10, "too_close_to_tell": 9}}, "HSE06-D3(BJ) against r²SCAN+rVV10": {"on_each_member's_sign": {"agree": 11, "disagree": 0}, "on_each_pair's_order": {"agree": 48, "disagree": 1, "too_close_to_tell": 6}, "mean_difference": -0.232, "mean_absolute_difference_as_percent_of_the_mean_size": 15.5, "mean_absolute_difference_in_changes_between_members_as_percent_of_their_mean_size": 16.6}, "rev-vdW-DF2 against r²SCAN+rVV10": {"on_each_member's_sign": {"agree": 11, "disagree": 0}, "on_each_pair's_order": {"agree": 51, "disagree": 0, "too_close_to_tell": 4}, "mean_difference": -0.57, "mean_absolute_difference_as_percent_of_the_mean_size": 38.2, "mean_absolute_difference_in_changes_between_members_as_percent_of_their_mean_size": 14.9}, "ωB97M-V against r²SCAN+rVV10": {"on_each_member's_sign": {"agree": 11, "disagree": 0}, "on_each_pair's_order": {"agree": 51, "disagree": 0, "too_close_to_tell": 4}, "mean_difference": 0.0682, "mean_absolute_difference_as_percent_of_the_mean_size": 4.6, "mean_absolute_difference_in_changes_between_members_as_percent_of_their_mean_size": 6.3}, "RPBE against r²SCAN+rVV10": {"on_each_member's_sign": {"agree": 1, "disagree": 7, "too_close_to_tell": 3}, "on_each_pair's_order": {"agree": 39, "disagree": 10, "too_close_to_tell": 6}, "mean_difference": -1.65, "mean_absolute_difference_as_percent_of_the_mean_size": 110.4, "mean_absolute_difference_in_changes_between_members_as_percent_of_their_mean_size": 57.5}}}]}